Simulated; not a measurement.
{"formula": "Ti5Ga11", "space_group": "P4mm", "property": "Bader charges", "method": {"name": "r²SCAN, with Bader's analysis of the density", "program": "our DFT code", "known_error": "In our tests on over 100 crystals, our DFT code's and VASP's mean charges of an element differed by 0.01 e in the median, and by about 0.3 e at most, in perchlorates, where our DFT code's match a calculation with all the electrons."}, "notes": ["Sites are numbered by element in the order of the structure's list, and are given only where an element's atoms differ by 0.05 e or more.", "A Bader charge is not an oxidation state: in a salt it's usually smaller, and in an alloy it also counts how the atoms share the space.", "Our own script averages the atoms' charges, and gives any maximum of the density on a bond between two like atoms of a non-metal or metalloid to those atoms.", "Electrons between the atoms, as in an electride, count as an atom's unless the density has a maximum there."], "structure": {"cell": {"a": 3.862, "c": 16.513}, "sites": [["Ti", "1a", 0, 0, 0], ["Ti", "1a", 0, 0, 0.2392], ["Ti", "1a", 0, 0, 0.4812], ["Ti", "1b", 0.5, 0.5, 0.4938], ["Ti", "1b", 0.5, 0.5, 0.7338], ["Ga", "1a", 0, 0, 0.7347], ["Ga", "1b", 0.5, 0.5, 0.2425], ["Ga", "1b", 0.5, 0.5, 0.9913], ["Ga", "2c", 0.5, 0, 0.1176], ["Ga", "2c", 0.5, 0, 0.3674], ["Ga", "2c", 0.5, 0, 0.6093], ["Ga", "2c", 0.5, 0, 0.8647]], "relaxed_in": "r²SCAN", "starting_structure": "a guess, made by putting other elements into another crystal's structure, and relaxing or resizing it with learned potentials"}, "values": {"mean_charges_e": {"Ti": 1.07, "Ga": -0.49}, "charges_of_unlike_sites_e": {"Ti1": 1.18, "Ti2": 1.19, "Ti3": 0.89, "Ti4": 0.91, "Ti5": 1.19, "Ga1": -0.42, "Ga2": -0.45, "Ga3": -0.41, "Ga4": -0.43, "Ga5": -0.62, "Ga6": -0.65, "Ga7": -0.33}, "mean_basin_volumes_Å3": {"Ti": 11.4, "Ga": 17.2}}, "ground_state": {"method": "r²SCAN", "program": "our DFT code", "energy_above_hull_meV_per_atom": 38, "magnetic_order": "none"}, "run_times": {"this_property": ["Our DFT code, r²SCAN single point with Bader charges (16 atoms, 507 k-points): 30 s on 16 vCPUs (Intel Xeon)."]}}